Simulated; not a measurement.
{"formula": "Na2(UO2)3(P2O7)2", "space_group": "P-1", "property": "Bader charges", "method": {"name": "r²SCAN, with Bader's analysis of the density", "program": "our DFT code", "known_error": "In our tests on over 100 crystals, our DFT code's and VASP's mean charges of an element differed by 0.01 e in the median, and by about 0.3 e at most, in perchlorates, where our DFT code's match a calculation with all the electrons."}, "notes": ["Sites are numbered by element in the order of the structure's list, and are given only where an element's atoms differ by 0.05 e or more.", "A Bader charge is not an oxidation state: in a salt it's usually smaller, and in an alloy it also counts how the atoms share the space.", "Our own script averages the atoms' charges, and gives any maximum of the density on a bond between two like atoms of a non-metal or metalloid to those atoms.", "The values leave out spin–orbit coupling.", "The remaining notes are on the crystal's structure and ground state.", "Where empty 5f levels set the gap, that in r²SCAN can be far narrower than a hybrid functional's, and we haven't tested it against measurement.", "With spin–orbit coupling a gap in r²SCAN is usually too narrow, so it needn't be nearer the real one than the gap without."], "values": {"mean_charges_e": {"Na": 0.91, "U": 3.13, "P": 3.89, "O": -1.34}, "charges_of_unlike_sites_e": {"O1": -1.49, "O2": -0.94, "O3": -1.49, "O4": -1.51, "O5": -0.95, "O6": -1.5, "O7": -1.61, "O8": -1.52, "O9": -1.5, "O10": -0.87}, "mean_basin_volumes_Å3": {"Na": 8.9, "U": 14.9, "P": 2.8, "O": 16.7}}, "structure": {"cell": {"a": 5.343, "b": 6.745, "c": 12.655, "alpha": 92.26, "beta": 99.04, "gamma": 109}, "sites": [["Na", "2i", 0.4276, 0.454, 0.1664], ["U", "1a", 0, 0, 0], ["U", "2i", 0.1352, 0.6709, 0.3741], ["P", "2i", 0.0096, 0.1849, 0.3546], ["P", "2i", 0.4667, 0.0464, 0.8128], ["O", "2i", -0.0005, 0.688, 0.5439], ["O", "2i", 0.0239, 0.2683, 0.0267], ["O", "2i", 0.1115, 0.004, 0.3724], ["O", "2i", 0.1595, 0.348, 0.2872], ["O", "2i", 0.1999, 0.4186, 0.7005], ["O", "2i", 0.275, 0.1065, 0.8747], ["O", "2i", 0.3011, 0.9083, 0.7042], ["O", "2i", 0.3268, 0.7607, 0.2177], ["O", "2i", 0.3961, 0.0919, 0.1249], ["O", "2i", 0.4665, 0.7497, 0.4465]], "relaxed_in": "r²SCAN", "starting_structure": "a guess, made by putting other elements into another crystal's structure, and relaxing or resizing it with learned potentials"}, "ground_state": {"method": "r²SCAN", "program": "our DFT code", "energy_above_hull_meV_per_atom": 0, "magnetic_order": "none"}, "notes_on_the_results": {"notes": ["The basins leave out 4% of the cell, where the density is under 0.001 electrons per bohr³."]}, "run_times": {"this_property": ["Our DFT code, r²SCAN single point with Bader charges (29 atoms, 112 k-points): 72 s on 16 vCPUs (Intel Xeon)."]}}